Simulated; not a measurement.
{"material": "I-42d MgGeP₂(100) on I-42d CuBSe₂(101)", "family": "junctions of semiconductors and insulators", "design": {"substrate": "CuBSe2", "film": "MgGeP2", "fit": 1}, "method": "One abrupt interface between two stoichiometric slabs in vacuum, at 0 K, with the film strained to the substrate. Indices are on the axes of each space group's standard setting. Each crystal was relaxed beforehand in r²SCAN+rVV10 in VASP. The learned potential PET-MAD ranked its faces and endings, and with D3 chose the arrangement, and but for magnetic metals and some other magnets set the film's thinning and inner displacements and each slab's far face, which DFT holds as they are. r²SCAN+rVV10 in our DFT code (PAW, 480 eV, dipole correction) relaxed up to 6 Å on each side of the interface, and the same atoms of each slab alone, for up to three pairs of endings. The values are those of the pair with the highest work of separation less the cost of its two cuts, which is the potential's less what the bare slabs gain in DFT. Band edges are those of the unstrained bulk crystals in HSE06, plus any spin–orbit shift from r²SCAN in VASP, lined up by the atoms' potentials in each slab's middle, and followed to the interface along any field there.", "check_against_measurements": {"summary": "The valence offsets were compared with published measurements on 103 pairs, whatever face was measured, and the conduction offsets on 40, many of them derived from measured gaps. They were 0.91 and 0.93 eV off (root mean square). Half of the valence offsets were within 0.38 eV, but 19 missed by over 1 eV, and the worst by 3.9 eV. Sorted afterwards, those with a face that is said to be made neutral by a partly filled plane, or with a warning of a field, did no better than predicting no change, and those with a gap of over 6 eV were about 1.2 eV off. The work and the dipole are unchecked. About a fifth of the library was added after this comparison: most of its magnets, ordered alloys and semimetals, every crystal of over 24 atoms, and those with Pr, Nd or a noble gas.", "properties": {"valence offset": {"bar": "missed, with a mean error in a change of 0.92 eV, against a bar of 0.35 and 1.76 for predicting no change", "least_change_taken_as_resolved": "0.95 eV"}, "conduction offset": {"bar": "missed, with a mean error in a change of 0.70 eV, against a bar of 0.35 and 1.42 for predicting no change", "least_change_taken_as_resolved": "0.95 eV"}}}, "warnings": ["Nothing tests how far the two crystals would react in time, or whether this interface could be grown. Other faces, endings or oxygen contents can give very different values."], "caution": "Some of these results are doubtful; see the notes after them.", "substrate": {"formula": "CuBSe2", "space_group": "I-42d", "lattice_lengths_A": [5.273, 5.273, 9.643], "face": "(101)", "cells_in_the_ending": 1, "outer_planes_before_relaxing": "Cu, Se at 0.6 Å, Cu at 1.2 Å, Se at 1.9 Å", "on_the_relaxed_bare_face": "each element's outermost atom lies at a depth of 0.0 Å for Se, 0.3 Å for Cu and 1.9 Å for B", "hse06_gap_eV": 2.34, "r2scan_rvv10_gap_without_spin_orbit_coupling_eV": 1.66, "spin_orbit_coupling_included": true, "bare_ionisation_energy_eV": 5.24, "bare_electron_affinity_eV": 2.9}, "film": {"formula": "MgGeP2", "space_group": "I-42d", "lattice_lengths_A": [5.746, 5.746, 10.588], "face": "(100)", "cells_in_the_ending": 1, "outer_planes_before_relaxing": "P₂, Mg₂Ge₂ at 1.4 Å, P₃ at 2.8 Å (the cut goes through a plane of P₄, and leaves it partly filled, with P₂)", "on_the_relaxed_bare_face": "each element's outermost atom lies at a depth of 0.0 Å for P, 1.5 Å for Ge and 1.7 Å for Mg", "note": "The lattice lengths are the unstrained crystal's, and the bare levels the strained film's.", "hse06_gap_eV": 2.09, "r2scan_rvv10_gap_without_spin_orbit_coupling_eV": 1.67, "spin_orbit_coupling_included": true, "bare_ionisation_energy_eV": 5.69, "bare_electron_affinity_eV": 3.61}, "fit": "2 cells of MgGeP₂(100) on 4 of CuBSe₂(101), with [001] along [010], in 115.9 Å² and 240 atoms; the film is strained by −0.4% and −4.4% in the plane and +2.4% along its normal", "values": {"valence_offset_eV": 0.02, "conduction_offset_eV": -0.24, "work_of_separation_J_per_m2": 0.92, "shortest_distance_across_A": 2.17, "interface_dipole_eV": 0.47, "alignment": "between types I and II, as the two valence edges are nearly level"}, "standard_errors": {"work_of_separation_J_per_m2": 0.04, "valence_offset_eV": 0.14, "conduction_offset_eV": 0.14, "interface_dipole_eV": 0.09}, "definitions": {"valence_offset_eV": "The film's valence edge less the substrate's.", "conduction_offset_eV": "The film's conduction edge less the substrate's.", "work_of_separation_J_per_m2": "The energy to part the interface into two relaxed slabs, with the film still strained.", "shortest_distance_across_A": "The shortest distance between an atom of the substrate and one of the film.", "interface_dipole_eV": "How far joining raises the film's levels against the substrate's, from where a common vacuum level puts them.", "standard_errors": "Rough allowances for tied endings, a field in a slab, charge in r²SCAN's bands or a semimetal's gap on the k-mesh. They aren't statistical, and leave out the method's own error."}, "search": ["the learned potential PET-MAD, with D3's dispersion, relaxed 128 placings of 4 pairs of endings, and has a work of separation of 0.96 J/m² for this one", "CuBSe₂ ends, before relaxing and in one cell of its face, in Cu, Se at 0.6 Å, Cu at 1.2 Å, Se at 1.9 Å", "MgGeP₂ ends, before relaxing and in one cell of its face, in P₂, Mg₂Ge₂ at 1.4 Å, P₃ at 2.8 Å (the cut goes through a plane of P₄, and leaves it partly filled, with P₂)"], "other_endings": ["in the same DFT with MgGeP₂ ending in P₂, Mg₂Ge₂ at 1.6 Å, P₃ at 3.0 Å (the cut goes through a plane of P₃, and leaves it partly filled, with P₂), which ranks 0.05 J/m² behind: valence offset −0.27 eV, conduction offset −0.53 eV, dipole +0.28 eV and work of separation 1.00 J/m², with a bare ionisation energy of 5.79 eV for MgGeP₂ and P–Cu nearest across (its joined cell's furthest atom, of P, moved 1.54 Å; less sure, for states deep in a bare slab's gap and a rearranged joined cell)", "in the same DFT with CuBSe₂ ending in Se, B at 0.4 Å, Se at 0.9 Å, B at 1.5 Å, which ranks 0.35 J/m² behind: valence offset +0.32 eV, conduction offset +0.06 eV, dipole +0.27 eV and work of separation 0.57 J/m², with a bare ionisation energy of 5.74 eV for CuBSe₂ and P–B nearest across (its joined cell's furthest atom, of Mg, moved 1.40 Å; less sure, for a rearranged joined cell)", "another pair of endings ties with the first, in this ranking or in the potential's alone, so its values could have come first"], "bonding": "shortest distance across 2.17 Å (P–Cu, the film's atom first); contacts within 1.17 times their covalent radii and 0.7 Å of both atoms' shortest: P–Cu 6.0 per nm² at 2.17–2.45 Å, P–Se 0.9 per nm² at 2.35 Å, Mg–Cu 0.9 per nm² at 2.67 Å, Mg–Se 2.6 per nm² at 2.71–3.00 Å", "structure": {"cell_A": [[-10.547, 0.0, 0.0], [0.0, -10.991, 0.0], [0.0, 0.0, 51.84]], "symbols": "Se B Se B Se Cu Se Cu Se B Se B Se Cu Se Cu Se B Se B Se Cu Se Cu Se B Se B Se Cu Se Cu Se B Se B Se Cu Se Cu Se B Se B Se Cu Se Cu Se B Se B Se Cu Se Cu Se B Se B Se Cu Se Cu Se B Se B Se Cu Se Cu Se B Se B Se Cu Se Cu Se B Se B Se Cu Se Cu Se B Se B Se Cu Se Cu Se B Se B Se Cu Se Cu Se B Se B Se Cu Se Cu Se B Se B Se Cu Se Cu Se B Se B Se Cu Se Cu P P Mg Mg Ge Ge P P P P Mg Mg Ge Ge P P P P Mg Mg Ge Ge P P P P Mg Mg Ge Ge P P P P Mg Mg Ge Ge P P P P Mg Mg Ge Ge P P P P Mg Mg Ge Ge P P P P Mg Mg Ge Ge P P P P Mg Mg Ge Ge P P P P Mg Mg Ge Ge P P P P Mg Mg Ge Ge P P P P Mg Mg Ge Ge P P P P Mg Mg Ge Ge P P P P Mg Mg Ge Ge P P", "substrate_atoms": 128, "positions_from_the_learned_potential_A": [[-3.99, -4.97, 6.53], [-4.98, -3.5, 7.41], [-4.18, -1.68, 7.23], [-2.64, -5.58, 7.95], [-6.67, -3.86, 8.34], [-2.69, -2.02, 9.08], [-1.07, -0.43, 9.7], [-5.27, -4.21, 10.24], [-3.96, -2.4, 11.05], [-5.28, -0.84, 11.43], [-6.83, -4.64, 11.99], [-2.64, -2.94, 12.57], [-1.32, -1.37, 12.94], [-5.27, -5.06, 13.73], [-3.71, -3.37, 14.31], [-5.27, -1.68, 14.89], [-6.59, -5.37, 15.68], [-2.64, -3.8, 16.04], [-1.56, -2.1, 16.62], [-2.64, -0.41, 17.2], [-3.96, -4.34, 17.56], [-5.27, -2.53, 18.36], [-3.75, -0.83, 18.9], [-2.65, -4.69, 19.49], [-6.65, -2.81, 20.34], [-2.66, -1.29, 20.58], [-4.19, -5.02, 21.27], [-5.34, -3.36, 21.87], [-4.01, -1.81, 22.1], [-7.76, -5.26, 22.96], [-6.16, -3.66, 23.83], [-2.28, -2.03, 23.57], [-1.35, -10.47, 6.53], [-2.35, -9.0, 7.41], [-1.55, -7.18, 7.23], [-0.01, -0.08, 7.95], [-4.04, -9.36, 8.34], [-0.06, -7.52, 9.08], [-8.98, -5.92, 9.7], [-2.63, -9.7, 10.24], [-1.32, -7.89, 11.05], [-2.64, -6.33, 11.43], [-4.2, -10.13, 11.99], [0.0, -8.44, 12.57], [-9.23, -6.87, 12.94], [-2.64, -10.56, 13.73], [-1.08, -8.87, 14.31], [-2.64, -7.18, 14.89], [-3.96, -10.86, 15.68], [0.0, -9.29, 16.04], [-9.47, -7.6, 16.62], [0.0, -5.91, 17.2], [-1.32, -9.83, 17.56], [-2.64, -8.03, 18.36], [-1.05, -6.35, 18.96], [-10.53, -10.1, 19.54], [-3.98, -8.31, 20.25], [-10.51, -6.8, 20.69], [-1.6, -10.61, 21.21], [-2.73, -8.93, 21.78], [-1.29, -7.42, 22.2], [-5.15, -10.86, 22.6], [-3.72, -9.38, 23.54], [-0.06, -8.6, 23.76], [-9.26, -4.97, 6.53], [-10.26, -3.5, 7.41], [-9.46, -1.68, 7.23], [-7.92, -5.58, 7.95], [-1.4, -3.86, 8.34], [-7.97, -2.02, 9.08], [-6.34, -0.43, 9.7], [-10.54, -4.21, 10.24], [-9.23, -2.4, 11.05], [-0.0, -0.84, 11.43], [-1.56, -4.64, 11.99], [-7.91, -2.94, 12.57], [-6.59, -1.37, 12.94], [-0.0, -5.06, 13.73], [-8.99, -3.37, 14.31], [-0.0, -1.68, 14.89], [-1.32, -5.37, 15.68], [-7.91, -3.8, 16.04], [-6.83, -2.1, 16.62], [-7.91, -0.41, 17.2], [-9.23, -4.34, 17.56], [0.0, -2.53, 18.36], [-9.01, -0.83, 18.93], [-7.92, -4.64, 19.51], [-1.35, -2.87, 20.22], [-7.98, -1.22, 20.69], [-9.43, -5.07, 21.28], [-0.03, -3.36, 21.72], [-9.37, -1.72, 22.19], [-2.78, -5.72, 23.03], [-1.09, -3.96, 23.38], [-8.4, -2.97, 23.94], [-6.63, -10.47, 6.53], [-7.62, -9.0, 7.41], [-6.82, -7.18, 7.23], [-5.28, -0.08, 7.95], [-9.31, -9.36, 8.34], [-5.33, -7.52, 9.08], [-3.71, -5.92, 9.7], [-7.91, -9.7, 10.24], [-6.59, -7.89, 11.05], [-7.91, -6.33, 11.43], [-9.47, -10.13, 11.99], [-5.27, -8.44, 12.57], [-3.96, -6.87, 12.94], [-7.91, -10.56, 13.73], [-6.35, -8.87, 14.31], [-7.91, -7.18, 14.89], [-9.23, -10.86, 15.68], [-5.27, -9.29, 16.04], [-4.2, -7.6, 16.62], [-5.27, -5.91, 17.2], [-6.59, -9.83, 17.56], [-7.91, -8.03, 18.36], [-6.35, -6.31, 18.92], [-5.31, -10.14, 19.54], [-9.16, -8.32, 20.37], [-5.23, -6.69, 20.63], [-6.91, -10.52, 21.24], [-7.82, -8.73, 21.94], [-6.48, -7.15, 22.18], [-0.53, -0.16, 23.25], [-8.29, -9.01, 23.86], [-4.79, -7.29, 23.86], [-1.98, -9.6, 45.31], [-0.54, -0.28, 45.1], [-7.54, -8.32, 43.44], [-3.73, -10.26, 43.65], [-1.36, -7.8, 43.76], [-9.37, -10.17, 43.85], [-0.13, -9.05, 42.29], [-8.22, -0.7, 42.41], [-2.93, -1.21, 42.41], [-5.53, -9.21, 42.2], [-1.55, -10.61, 40.89], [-9.38, -7.69, 40.75], [-6.85, -10.61, 40.88], [-4.2, -7.83, 40.85], [-5.52, -0.97, 39.57], [-2.89, -9.06, 39.38], [-8.16, -9.36, 39.38], [-0.25, -0.97, 39.19], [-6.82, -7.84, 37.91], [-4.22, -10.59, 37.91], [-1.58, -7.84, 37.91], [-9.47, -10.58, 37.91], [-0.25, -9.21, 36.63], [-8.16, -0.82, 36.44], [-2.88, -1.11, 36.44], [-5.52, -9.21, 36.25], [-1.55, -10.58, 34.97], [-9.5, -7.84, 34.97], [-6.85, -10.58, 34.97], [-4.19, -7.83, 34.97], [-5.52, -0.97, 33.68], [-2.89, -9.06, 33.5], [-8.16, -9.36, 33.49], [-0.25, -0.97, 33.31], [-6.82, -7.84, 32.02], [-4.22, -10.59, 32.02], [-1.58, -7.84, 32.03], [-9.47, -10.58, 32.02], [-0.25, -9.21, 30.74], [-8.16, -0.82, 30.55], [-2.88, -1.11, 30.55], [-5.52, -9.21, 30.36], [-1.56, -10.56, 29.13], [-9.49, -7.88, 29.07], [-6.85, -10.54, 29.06], [-4.23, -7.81, 29.06], [-5.55, -0.95, 27.68], [-2.93, -9.07, 27.64], [-8.13, -9.35, 27.54], [-10.5, -1.11, 28.06], [-7.28, -2.02, 26.14], [-4.1, -10.57, 26.09], [-1.15, -2.32, 26.59], [-9.19, -0.11, 26.41], [-0.48, -10.09, 25.28], [-2.01, -0.67, 25.21], [-1.98, -4.1, 45.31], [-0.54, -5.77, 45.1], [-7.54, -2.82, 43.44], [-3.73, -4.76, 43.65], [-1.36, -2.3, 43.76], [-9.37, -4.67, 43.85], [-0.13, -3.55, 42.29], [-8.22, -6.19, 42.41], [-2.93, -6.71, 42.41], [-5.53, -3.72, 42.2], [-1.55, -5.11, 40.89], [-9.38, -2.19, 40.75], [-6.85, -5.12, 40.88], [-4.2, -2.34, 40.85], [-5.52, -6.46, 39.57], [-2.89, -3.57, 39.38], [-8.16, -3.86, 39.38], [-0.25, -6.46, 39.19], [-6.82, -2.34, 37.91], [-4.22, -5.09, 37.91], [-1.58, -2.34, 37.91], [-9.47, -5.09, 37.91], [-0.25, -3.71, 36.63], [-8.16, -6.32, 36.44], [-2.88, -6.61, 36.44], [-5.52, -3.71, 36.25], [-1.55, -5.09, 34.97], [-9.5, -2.34, 34.97], [-6.85, -5.09, 34.97], [-4.19, -2.34, 34.97], [-5.52, -6.46, 33.68], [-2.89, -3.57, 33.5], [-8.16, -3.86, 33.49], [-0.25, -6.46, 33.31], [-6.82, -2.34, 32.02], [-4.22, -5.09, 32.02], [-1.58, -2.34, 32.03], [-9.47, -5.09, 32.02], [-0.25, -3.71, 30.74], [-8.16, -6.32, 30.55], [-2.88, -6.61, 30.55], [-5.51, -3.69, 30.32], [-1.58, -5.1, 29.04], [-9.13, -2.69, 29.25], [-6.81, -5.14, 29.09], [-4.17, -2.31, 29.02], [-5.61, -6.5, 27.71], [-2.91, -3.55, 27.5], [-8.02, -4.04, 27.44], [-0.25, -6.52, 27.41], [-7.25, -7.6, 25.88], [-4.66, -4.76, 26.14], [-1.7, -7.79, 26.16], [-9.16, -5.58, 26.02], [-10.15, -3.62, 25.14], [-3.21, -6.4, 25.07]], "relaxed_positions_A": [[-3.99, -4.97, 6.53], [-4.98, -3.5, 7.41], [-4.18, -1.68, 7.23], [-2.64, -5.58, 7.95], [-6.67, -3.86, 8.34], [-2.69, -2.02, 9.08], [-1.07, -0.43, 9.7], [-5.27, -4.21, 10.24], [-3.96, -2.4, 11.05], [-5.28, -0.84, 11.43], [-6.83, -4.64, 11.99], [-2.64, -2.94, 12.57], [-1.32, -1.37, 12.94], [-5.27, -5.06, 13.73], [-3.71, -3.37, 14.31], [-5.27, -1.68, 14.89], [-6.59, -5.37, 15.68], [-2.64, -3.8, 16.04], [-1.56, -2.1, 16.62], [-2.64, -0.41, 17.2], [-3.96, -4.34, 17.56], [-5.27, -2.53, 18.36], [-3.74, -0.83, 18.9], [-2.66, -4.7, 19.49], [-6.65, -2.83, 20.33], [-2.65, -1.31, 20.57], [-4.17, -5.05, 21.28], [-5.34, -3.39, 21.86], [-3.99, -1.85, 22.09], [-7.76, -5.27, 22.96], [-6.16, -3.67, 23.81], [-2.26, -2.06, 23.58], [-1.35, -10.47, 6.53], [-2.35, -9.0, 7.41], [-1.55, -7.18, 7.23], [-0.01, -0.08, 7.95], [-4.04, -9.36, 8.34], [-0.06, -7.52, 9.08], [-8.98, -5.92, 9.7], [-2.63, -9.7, 10.24], [-1.32, -7.89, 11.05], [-2.64, -6.33, 11.43], [-4.2, -10.13, 11.99], [0.0, -8.44, 12.57], [-9.23, -6.87, 12.94], [-2.64, -10.56, 13.73], [-1.08, -8.87, 14.31], [-2.64, -7.18, 14.89], [-3.96, -10.86, 15.68], [0.0, -9.29, 16.04], [-9.47, -7.6, 16.62], [0.0, -5.91, 17.2], [-1.32, -9.83, 17.56], [-2.64, -8.03, 18.36], [-1.05, -6.36, 18.95], [-10.52, -10.11, 19.53], [-3.98, -8.34, 20.23], [-10.52, -6.81, 20.68], [-1.59, -10.63, 21.19], [-2.74, -8.96, 21.75], [-1.31, -7.44, 22.18], [-5.12, -10.9, 22.53], [-3.74, -9.4, 23.5], [-0.03, -8.69, 23.65], [-9.26, -4.97, 6.53], [-10.26, -3.5, 7.41], [-9.46, -1.68, 7.23], [-7.92, -5.58, 7.95], [-1.4, -3.86, 8.34], [-7.97, -2.02, 9.08], [-6.34, -0.43, 9.7], [-10.54, -4.21, 10.24], [-9.23, -2.4, 11.05], [-0.0, -0.84, 11.43], [-1.56, -4.64, 11.99], [-7.91, -2.94, 12.57], [-6.59, -1.37, 12.94], [0.0, -5.06, 13.73], [-8.99, -3.37, 14.31], [0.0, -1.68, 14.89], [-1.32, -5.37, 15.68], [-7.91, -3.8, 16.04], [-6.83, -2.1, 16.62], [-7.91, -0.41, 17.2], [-9.23, -4.34, 17.56], [0.0, -2.53, 18.36], [-9.01, -0.84, 18.93], [-7.93, -4.66, 19.53], [-1.35, -2.89, 20.22], [-7.99, -1.25, 20.7], [-9.45, -5.09, 21.29], [-0.05, -3.38, 21.74], [-9.4, -1.73, 22.2], [-2.81, -5.77, 23.11], [-1.08, -4.01, 23.44], [-8.39, -2.95, 23.96], [-6.63, -10.47, 6.53], [-7.62, -9.0, 7.41], [-6.82, -7.18, 7.23], [-5.28, -0.08, 7.95], [-9.31, -9.36, 8.34], [-5.33, -7.52, 9.08], [-3.71, -5.92, 9.7], [-7.91, -9.7, 10.24], [-6.59, -7.89, 11.05], [-7.91, -6.33, 11.43], [-9.47, -10.13, 11.99], [-5.27, -8.44, 12.57], [-3.96, -6.87, 12.94], [-7.91, -10.56, 13.73], [-6.35, -8.87, 14.31], [-7.91, -7.18, 14.89], [-9.23, -10.86, 15.68], [-5.27, -9.29, 16.04], [-4.2, -7.6, 16.62], [-5.27, -5.91, 17.2], [-6.59, -9.83, 17.56], [-7.91, -8.03, 18.36], [-6.34, -6.31, 18.93], [-5.33, -10.16, 19.55], [-9.16, -8.32, 20.37], [-5.22, -6.71, 20.63], [-6.93, -10.54, 21.25], [-7.82, -8.74, 21.96], [-6.47, -7.17, 22.18], [-0.65, -0.14, 23.29], [-8.27, -8.98, 23.89], [-4.82, -7.33, 23.93], [-1.97, -9.57, 45.35], [-0.54, -0.25, 45.14], [-7.53, -8.29, 43.47], [-3.73, -10.23, 43.69], [-1.35, -7.77, 43.8], [-9.37, -10.14, 43.89], [-0.12, -9.02, 42.33], [-8.21, -0.67, 42.45], [-2.93, -1.18, 42.45], [-5.52, -9.18, 42.24], [-1.55, -10.58, 40.93], [-9.38, -7.66, 40.79], [-6.84, -10.58, 40.92], [-4.2, -7.8, 40.89], [-5.52, -0.94, 39.61], [-2.88, -9.04, 39.42], [-8.15, -9.33, 39.42], [-0.24, -0.94, 39.23], [-6.82, -7.81, 37.95], [-4.22, -10.56, 37.95], [-1.58, -7.81, 37.95], [-9.46, -10.55, 37.95], [-0.25, -9.18, 36.67], [-8.16, -0.79, 36.48], [-2.88, -1.08, 36.48], [-5.52, -9.18, 36.29], [-1.54, -10.55, 35.01], [-9.49, -7.81, 35.01], [-6.85, -10.55, 35.01], [-4.19, -7.81, 35.01], [-5.52, -0.94, 33.72], [-2.88, -9.04, 33.53], [-8.15, -9.33, 33.53], [-0.24, -0.94, 33.35], [-6.82, -7.81, 32.06], [-4.22, -10.56, 32.06], [-1.58, -7.81, 32.07], [-9.46, -10.55, 32.06], [-0.25, -9.18, 30.78], [-8.16, -0.79, 30.59], [-2.88, -1.08, 30.59], [-5.52, -9.18, 30.4], [-1.55, -10.54, 29.18], [-9.46, -7.87, 29.09], [-6.85, -10.52, 29.08], [-4.23, -7.78, 29.11], [-5.56, -0.95, 27.72], [-2.95, -9.09, 27.72], [-8.07, -9.3, 27.54], [-10.48, -1.04, 28.06], [-7.32, -2.02, 26.22], [-4.12, -10.56, 26.13], [-1.14, -2.29, 26.64], [-9.18, -0.05, 26.4], [-0.52, -10.05, 25.29], [-2.03, -0.69, 25.24], [-1.97, -4.07, 45.35], [-0.54, -5.75, 45.14], [-7.53, -2.79, 43.47], [-3.73, -4.73, 43.69], [-1.35, -2.28, 43.8], [-9.37, -4.64, 43.89], [-0.12, -3.53, 42.33], [-8.21, -6.16, 42.45], [-2.93, -6.68, 42.45], [-5.52, -3.69, 42.24], [-1.55, -5.08, 40.93], [-9.38, -2.16, 40.79], [-6.84, -5.09, 40.92], [-4.2, -2.31, 40.89], [-5.52, -6.43, 39.61], [-2.88, -3.54, 39.42], [-8.15, -3.83, 39.42], [-0.24, -6.43, 39.23], [-6.82, -2.31, 37.95], [-4.22, -5.06, 37.95], [-1.58, -2.31, 37.95], [-9.46, -5.06, 37.95], [-0.25, -3.68, 36.67], [-8.16, -6.29, 36.48], [-2.88, -6.58, 36.48], [-5.52, -3.69, 36.29], [-1.54, -5.06, 35.01], [-9.49, -2.31, 35.01], [-6.85, -5.06, 35.01], [-4.19, -2.31, 35.01], [-5.52, -6.43, 33.72], [-2.88, -3.54, 33.53], [-8.15, -3.83, 33.53], [-0.24, -6.43, 33.35], [-6.82, -2.31, 32.06], [-4.22, -5.06, 32.06], [-1.58, -2.31, 32.07], [-9.46, -5.06, 32.06], [-0.25, -3.68, 30.78], [-8.16, -6.29, 30.59], [-2.88, -6.58, 30.59], [-5.49, -3.65, 30.37], [-1.55, -5.09, 29.07], [-9.15, -2.64, 29.27], [-6.8, -5.1, 29.15], [-4.15, -2.29, 29.06], [-5.6, -6.45, 27.78], [-2.89, -3.55, 27.55], [-8.03, -4.04, 27.5], [-0.25, -6.53, 27.45], [-7.07, -7.59, 25.87], [-4.64, -4.74, 26.17], [-1.72, -7.83, 26.24], [-9.14, -5.61, 26.07], [-10.13, -3.62, 25.21], [-3.25, -6.45, 25.15]], "largest_force_eV_per_A": 0.022}, "notes_on_the_results": {"known_limit": "Our DFT code often warns that a k-mesh, which is shifted off Γ, lacks the crystal's symmetry. For 107 bulk crystals with that warning, the HSE06 gaps were within 0.1 eV of VASP's. Its effect on the slabs is untested. ", "warnings": ["MgGeP₂'s bare levels, and so the dipole, are those of its partly filled plane, and may be far from a real surface's. So may the line-up, where the crystals hardly bond."]}, "run_times": ["structure search with the learned potential PET-MAD and D3 (240 atoms): 1,436 s on 16 vCPUs (AMD EPYC).", "r²SCAN+rVV10 potentials and edges of a bulk crystal in our DFT code, 2 runs (8 atoms): 5 to 9 s each on 16 vCPUs (AMD EPYC).", "HSE06 band edges of a bulk crystal in our DFT code, 2 runs (8 atoms): 10 to 15 s each on 16 vCPUs (AMD EPYC).", "r²SCAN+rVV10 relaxation of a slab in our DFT code, 7 runs (112 to 240 atoms): 132 to 1,164 s each on 16 vCPUs (AMD EPYC).", "r²SCAN+rVV10 single point of a slab in our DFT code, 7 runs (112 to 240 atoms): 55 to 599 s each on 16 vCPUs (AMD EPYC, Intel Xeon)."]}